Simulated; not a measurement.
{"formula": "InIr3Te5", "space_group": "P2/m", "property": "Bader charges", "method": {"name": "r²SCAN, with Bader's analysis of the density", "program": "our DFT code", "known_error": "In our tests on over 100 crystals, our DFT code's and VASP's mean charges of an element differed by 0.01 e in the median, and by about 0.3 e at most, in perchlorates, where our DFT code's match a calculation with all the electrons."}, "notes": ["Sites are numbered by element in the order of the structure's list, and are given only where an element's atoms differ by 0.05 e or more.", "A Bader charge is not an oxidation state: in a salt it's usually smaller, and in an alloy it also counts how the atoms share the space.", "Our own script averages the atoms' charges, and gives any maximum of the density on a bond between two like atoms of a non-metal or metalloid to those atoms.", "Electrons between the atoms, as in an electride, count as an atom's unless the density has a maximum there.", "The values leave out spin–orbit coupling."], "structure": {"cell": {"a": 6.47, "b": 4.041, "c": 16.26, "beta": 91.75}, "sites": [["In", "2m", 0.3512, 0, 0.2564], ["Ir", "1a", 0, 0, 0], ["Ir", "1h", 0.5, 0.5, 0.5], ["Ir", "2m", 0.013, 0, 0.6624], ["Ir", "2n", 0.493, 0.5, 0.8413], ["Te", "2m", 0.364, 0, 0.9283], ["Te", "2m", 0.3847, 0, 0.5952], ["Te", "2n", 0.1318, 0.5, 0.4254], ["Te", "2n", 0.135, 0.5, 0.0966], ["Te", "2n", 0.1447, 0.5, 0.7562]], "relaxed_in": "r²SCAN", "starting_structure": "a guess, made by putting other elements into another crystal's structure, and relaxing or resizing it with learned potentials"}, "values": {"mean_charges_e": {"In": 0.7, "Ir": -0.55, "Te": 0.19}, "charges_of_unlike_sites_e": {"Ir1": -0.41, "Ir2": -0.37, "Ir3": -0.54, "Ir4": -0.72, "Te1": 0.28, "Te2": 0.02, "Te3": 0.25, "Te4": 0.19, "Te5": 0.2}, "mean_basin_volumes_Å3": {"In": 20.7, "Ir": 21.5, "Te": 25.4}}, "ground_state": {"method": "r²SCAN", "program": "our DFT code", "energy_above_hull_meV_per_atom": 0, "magnetic_order": "none"}, "run_times": {"this_property": ["Our DFT code, r²SCAN single point with Bader charges (18 atoms, 216 k-points): 65 s on 16 vCPUs (Intel Xeon)."]}}